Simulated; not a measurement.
{"series": "Single impacts of Ar at 25 eV on W(110), along the normal, aimed at a point 0.1 Å from the highest atom of the first element in the host's formula", "what_changes": "the surface's ending or coverage, and with it the atoms at the aim", "about": "These values are gathered from the members' own records, and the series may have further members that aren't given here. A pair of members is compared in the methods that have both. The methods disagree on it if two put it in opposite orders, each by more than any stated margin, and it's otherwise too close to tell if one is within that margin. Signs are counted likewise. A percentage is null where the mean size is within the margin. Agreement between methods doesn't show that they're right.", "quantities": [{"quantity": "the share of its energy that the projectile takes away, in %", "methods_and_checks": [{"for": ["bare W(110)"], "about": "Each value is from one trajectory of a neutral atom into a slab at rest, by Born–Oppenheimer dynamics in VASP in the functional that is named. In r²SCAN this method passed our check against measured scattering and trapping of noble gases on Pt and W, which doesn't test damage or sputtering. The periodic cells are small, which can change what leaves and the damage. Such cells were tested against much larger ones with Ar, on a learned potential. Where either cell lost an atom off its top, both lost as many in about 70%. The counts of broken bonds differed by 28% of their mean. Bonds are judged by distance."}, {"for": ["bare W(110), after adding 14.2 F per nm²", "bare W(110), after adding 14.2 O per nm²"], "about": "Each value is from one trajectory of a neutral atom into a slab at rest, by Born–Oppenheimer dynamics in VASP in the functional that is named. It hasn't been checked against measurements. The periodic cells are small, which can change what leaves and the damage. Such cells were tested against much larger ones with Ar, on a learned potential. Where either cell lost an atom off its top, both lost as many in about 70%. The counts of broken bonds differed by 28% of their mean. Bonds are judged by distance."}], "members": [{"member": "bare W(110)", "note": "In r²SCAN: The Ar is reflected, and keeps 12.67 eV (50.7% of its energy). Nothing else leaves within 320 fs. No bond is left broken or new.", "r²SCAN": 50.7}, {"member": "bare W(110), after adding 14.2 F per nm²", "note": "In r²SCAN: The Ar is reflected, and keeps 2.42 eV (9.7% of its energy). Knocked off the top: F and F. Once relaxed, atoms of the slab that have moved by over 1 Å: none. The furthest move is 0.53 Å. Bonds between its remaining atoms that are broken: 1 W–F. New ones: none.", "r²SCAN": 9.7}, {"member": "bare W(110), after adding 14.2 O per nm²", "note": "In r²SCAN: The Ar is reflected, and keeps 8.38 eV (33.5% of its energy). Nothing else leaves within 336 fs. No bond is left broken or new.", "r²SCAN": 33.5}]}, {"quantity": "the projectile's greatest depth beneath the top layer of W atoms, in Å", "methods_and_checks": [{"for": ["bare W(110)"], "about": "Each value is from one trajectory of a neutral atom into a slab at rest, by Born–Oppenheimer dynamics in VASP in the functional that is named. In r²SCAN this method passed our check against measured scattering and trapping of noble gases on Pt and W, which doesn't test damage or sputtering. That layer's height is the one above which the slab at rest has about one such atom per 30 Å²."}, {"for": ["bare W(110), after adding 14.2 F per nm²", "bare W(110), after adding 14.2 O per nm²"], "about": "Each value is from one trajectory of a neutral atom into a slab at rest, by Born–Oppenheimer dynamics in VASP in the functional that is named. It hasn't been checked against measurements. That layer's height is the one above which the slab at rest has about one such atom per 30 Å²."}], "members": [{"member": "bare W(110)", "note": "Its highest W, which is bonded to 10 W, lies 0.0 Å above that layer, and its highest atom of any kind 0.0 Å.", "r²SCAN": -1.45}, {"member": "bare W(110), after adding 14.2 F per nm²", "note": "Its highest W, which is bonded to 10 W and 3 F, lies 0.0 Å above that layer, and its highest atom of any kind 1.6 Å.", "r²SCAN": -1.75}, {"member": "bare W(110), after adding 14.2 O per nm²", "note": "Its highest W, which is bonded to 10 W and 3 O, lies 0.0 Å above that layer, and its highest atom of any kind 1.2 Å.", "r²SCAN": -1.6}]}, {"quantity": "the greatest kinetic energy of any of the slab's atoms, in eV", "methods_and_checks": [{"for": ["bare W(110)"], "about": "Each value is from one trajectory of a neutral atom into a slab at rest, by Born–Oppenheimer dynamics in VASP in the functional that is named. In r²SCAN this method passed our check against measured scattering and trapping of noble gases on Pt and W, which doesn't test damage or sputtering."}, {"for": ["bare W(110), after adding 14.2 F per nm²", "bare W(110), after adding 14.2 O per nm²"], "about": "Each value is from one trajectory of a neutral atom into a slab at rest, by Born–Oppenheimer dynamics in VASP in the functional that is named. It hasn't been checked against measurements."}], "members": [{"member": "bare W(110)", "r²SCAN": 11.2}, {"member": "bare W(110), after adding 14.2 F per nm²", "r²SCAN": 5.07}, {"member": "bare W(110), after adding 14.2 O per nm²", "r²SCAN": 5.94}]}, {"quantity": "the potential energy at the step with the greatest force on the projectile, in eV", "methods_and_checks": ["Single points in VASP on structures from one r²SCAN trajectory for each member, counted from the slab at rest and the projectile far away. All the methods share those structures, and what an impact leaves is partly chance, so their agreement doesn't make a jump between members a trend. No such energy has been checked against a measurement."], "members": [{"member": "bare W(110)", "r²SCAN": 21.42, "r²SCAN+rVV10": 21.21, "PBEsol": 20.51, "RPBE": 22.09}, {"member": "bare W(110), after adding 14.2 F per nm²", "r²SCAN": 14.26, "r²SCAN+rVV10": 14.02, "PBEsol": 13.39, "RPBE": 15.3}, {"member": "bare W(110), after adding 14.2 O per nm²", "r²SCAN": 19.07, "r²SCAN+rVV10": 18.82, "PBEsol": 18.04, "RPBE": 20.15}], "agreement": {"margin": 0.2, "all methods": {"on_each_member's_sign": {"agree": 3, "disagree": 0}, "on_each_pair's_order": {"agree": 3, "disagree": 0}}, "r²SCAN+rVV10 against r²SCAN": {"on_each_member's_sign": {"agree": 3, "disagree": 0}, "on_each_pair's_order": {"agree": 3, "disagree": 0}, "mean_difference": -0.233, "mean_absolute_difference_as_percent_of_the_mean_size": 1.3, "mean_absolute_difference_in_changes_between_members_as_percent_of_their_mean_size": 0.6}, "PBEsol against r²SCAN": {"on_each_member's_sign": {"agree": 3, "disagree": 0}, "on_each_pair's_order": {"agree": 3, "disagree": 0}, "mean_difference": -0.937, "mean_absolute_difference_as_percent_of_the_mean_size": 5.1, "mean_absolute_difference_in_changes_between_members_as_percent_of_their_mean_size": 2.2}, "RPBE against r²SCAN": {"on_each_member's_sign": {"agree": 3, "disagree": 0}, "on_each_pair's_order": {"agree": 3, "disagree": 0}, "mean_difference": 0.93, "mean_absolute_difference_as_percent_of_the_mean_size": 5.1, "mean_absolute_difference_in_changes_between_members_as_percent_of_their_mean_size": 5.7}}}]}